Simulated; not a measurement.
{"material": "Pnma Sb₂S₃(100) on Immm RbO(011)", "family": "junctions of semiconductors and insulators", "design": {"substrate": "RbO", "film": "Sb2S3", "fit": 1}, "method": "One abrupt interface between two stoichiometric slabs in vacuum, at 0 K, with the film strained to the substrate. Indices are on the axes of each space group's standard setting. Each crystal was relaxed beforehand in r²SCAN+rVV10 in VASP. The learned potential PET-MAD ranked its faces and endings, and with D3 chose the arrangement, and but for magnetic metals and some other magnets set the film's thinning and inner displacements and each slab's far face, which DFT holds as they are. r²SCAN+rVV10 in our DFT code (PAW, 480 eV, dipole correction) relaxed up to 6 Å on each side of the interface, and the same atoms of each slab alone, for up to three pairs of endings. The values are those of the pair with the highest work of separation less the cost of its two cuts, which is the potential's less what the bare slabs gain in DFT. Band edges are those of the unstrained bulk crystals in HSE06, plus any spin–orbit shift from r²SCAN in VASP, lined up by the atoms' potentials in each slab's middle, and followed to the interface along any field there.", "check_against_measurements": {"summary": "The valence offsets were compared with published measurements on 103 pairs, whatever face was measured, and the conduction offsets on 40, many of them derived from measured gaps. They were 0.91 and 0.93 eV off (root mean square). Half of the valence offsets were within 0.38 eV, but 19 missed by over 1 eV, and the worst by 3.9 eV. Sorted afterwards, those with a face that is said to be made neutral by a partly filled plane, or with a warning of a field, did no better than predicting no change, and those with a gap of over 6 eV were about 1.2 eV off. The work and the dipole are unchecked. About a fifth of the library was added after this comparison: most of its magnets, ordered alloys and semimetals, every crystal of over 24 atoms, and those with Pr, Nd or a noble gas.", "properties": {"valence offset": {"bar": "missed, with a mean error in a change of 0.92 eV, against a bar of 0.35 and 1.76 for predicting no change", "least_change_taken_as_resolved": "0.95 eV"}, "conduction offset": {"bar": "missed, with a mean error in a change of 0.70 eV, against a bar of 0.35 and 1.42 for predicting no change", "least_change_taken_as_resolved": "0.95 eV"}}}, "known_limit": "Our DFT code often warns that a k-mesh, which is shifted off Γ, lacks the crystal's symmetry. For 107 bulk crystals with that warning, the HSE06 gaps were within 0.1 eV of VASP's. Its effect on the slabs is untested.", "warnings": ["Nothing tests how far the two crystals would react in time, or whether this interface could be grown. Other faces, endings or oxygen contents can give very different values."], "caution": "Some of these results are doubtful; see the notes after them.", "substrate": {"formula": "RbO", "space_group": "Immm", "lattice_lengths_A": [4.14, 5.951, 7.025], "face": "(011)", "cells_in_the_ending": 1, "outer_planes_before_relaxing": "Rb, O at 0.5 Å, O at 1.7 Å, Rb at 2.2 Å", "on_the_relaxed_bare_face": "each element's outermost atom lies at a depth of 0.0 Å for Rb and 0.6 Å for O", "hse06_gap_eV": 3.5, "r2scan_rvv10_gap_without_spin_orbit_coupling_eV": 2.21, "spin_orbit_coupling_included": true, "bare_ionisation_energy_eV": 2.63, "bare_electron_affinity_eV": -0.87}, "film": {"formula": "Sb2S3", "space_group": "Pnma", "lattice_lengths_A": [11.443, 3.839, 11.22], "face": "(100)", "cells_in_the_ending": 1, "outer_planes_before_relaxing": "S, SbS at 0.8 Å, SbS at 1.9 Å, SbS at 2.8 Å", "on_the_relaxed_bare_face": "each element's outermost atom lies at a depth of 0.0 Å for S and 0.7 Å for Sb", "note": "The lattice lengths are the unstrained crystal's, and the bare levels the strained film's.", "hse06_gap_eV": 1.78, "r2scan_rvv10_gap_without_spin_orbit_coupling_eV": 1.47, "spin_orbit_coupling_included": true, "bare_ionisation_energy_eV": 5.79, "bare_electron_affinity_eV": 4.01}, "fit": "3 cells of Sb₂S₃(100) on 7 of RbO(011), with [010] along [5-11], in 133.4 Å² and 232 atoms; the film is strained by +5.0% and −1.7% in the plane and −0.4% along its normal", "values": {"valence_offset_eV": -0.97, "conduction_offset_eV": -2.69, "work_of_separation_J_per_m2": 0.26, "shortest_distance_across_A": 3.34, "interface_dipole_eV": 2.19, "alignment": "staggered (type II), with the lower conduction edge in Sb₂S₃ and the higher valence edge in RbO"}, "standard_errors": {"valence_offset_eV": 0.2, "conduction_offset_eV": 0.2, "interface_dipole_eV": 0.2}, "definitions": {"valence_offset_eV": "The film's valence edge less the substrate's.", "conduction_offset_eV": "The film's conduction edge less the substrate's.", "work_of_separation_J_per_m2": "The energy to part the interface into two relaxed slabs, with the film still strained.", "shortest_distance_across_A": "The shortest distance between an atom of the substrate and one of the film.", "interface_dipole_eV": "How far joining raises the film's levels against the substrate's, from where a common vacuum level puts them.", "standard_errors": "Rough allowances for tied endings, a field in a slab, charge in r²SCAN's bands or a semimetal's gap on the k-mesh. They aren't statistical, and leave out the method's own error."}, "search": ["the learned potential PET-MAD, with D3's dispersion, relaxed 32 placings, and has a work of separation of 0.48 J/m² for this one", "RbO ends, before relaxing and in one cell of its face, in Rb, O at 0.5 Å, O at 1.7 Å, Rb at 2.2 Å", "Sb₂S₃ ends, before relaxing and in one cell of its face, in S, SbS at 0.8 Å, SbS at 1.9 Å, SbS at 2.8 Å"], "other_endings": [], "bonding": "shortest distance across 3.34 Å (S–Rb, the film's atom first); contacts within 1.17 times their covalent radii and 0.7 Å of both atoms' shortest: S–Rb 5.2 per nm² at 3.34–3.64 Å, Sb–Rb 2.2 per nm² at 3.62–4.04 Å", "structure": {"cell_A": [[-10.35, 4.603, 0.0], [-8.28, -9.207, 0.0], [0.0, 0.0, 53.76]], "symbols": "Rb O O Rb Rb O O Rb Rb O O Rb Rb O O Rb Rb O O Rb Rb O O Rb Rb O O Rb Rb O O Rb Rb O O Rb Rb O O Rb Rb O O Rb Rb O O Rb Rb O O Rb Rb O O Rb Rb O O Rb Rb O O Rb Rb O O Rb Rb O O Rb Rb O O Rb Rb O O Rb Rb O O Rb Rb O O Rb Rb O O Rb Rb O O Rb Rb O O Rb Rb O O Rb Rb O O Rb Rb O O Rb S Sb S S Sb Sb S S Sb S S Sb S S Sb Sb S S Sb S S Sb S S Sb Sb S S Sb S S Sb S S Sb Sb S S Sb S S Sb S S Sb Sb S S Sb S S Sb S S Sb Sb S S Sb S S Sb S S Sb Sb S S Sb S S Sb S S Sb Sb S S Sb S S Sb S S Sb Sb S S Sb S S Sb S S Sb Sb S S Sb S S Sb S S Sb Sb S S Sb S S Sb S S Sb Sb S S Sb S", "substrate_atoms": 112, "positions_from_the_learned_potential_A": [[-14.5, -2.98, 6.73], [-14.51, -0.15, 7.29], [-12.44, -3.76, 8.44], [-12.43, -0.96, 8.98], [-12.42, -3.7, 11.3], [-12.42, -0.9, 11.84], [-14.49, -4.52, 12.99], [-14.49, -1.73, 13.53], [-14.49, -4.45, 15.84], [-14.49, -1.66, 16.38], [-14.49, -0.68, 17.53], [-12.42, -2.47, 18.13], [-14.46, -0.64, 20.53], [-12.41, -2.49, 21.04], [-12.41, -1.49, 22.15], [-14.48, -3.21, 22.93], [-10.36, -2.98, 6.73], [-10.37, -0.15, 7.29], [-8.3, -3.76, 8.44], [-8.29, -0.96, 8.98], [-8.28, -3.7, 11.3], [-8.28, -0.9, 11.84], [-10.35, -4.52, 12.99], [-10.35, -1.73, 13.53], [-10.35, -4.45, 15.84], [-10.35, -1.66, 16.38], [-10.35, -0.68, 17.53], [-8.29, -2.47, 18.11], [-10.41, -0.62, 20.48], [-8.32, -2.48, 20.93], [-8.29, -1.44, 22.0], [-10.28, -3.11, 22.92], [-12.43, 1.63, 6.73], [-2.09, -0.15, 7.29], [-10.37, 0.84, 8.44], [-10.36, 3.65, 8.98], [-10.35, 0.91, 11.3], [-10.35, 3.7, 11.84], [-12.42, 0.08, 12.99], [-2.07, -1.73, 13.53], [-12.42, 0.15, 15.84], [-2.07, -1.66, 16.38], [-2.07, -0.68, 17.53], [-10.34, 2.13, 18.09], [-2.09, -0.64, 20.38], [-10.37, 2.17, 20.88], [-10.34, 3.22, 21.93], [-12.39, 1.57, 22.89], [-6.22, -2.98, 6.73], [-6.23, -0.15, 7.29], [-4.16, -3.76, 8.44], [-4.15, -0.96, 8.98], [-4.14, -3.7, 11.3], [-4.14, -0.9, 11.84], [-6.21, -4.52, 12.99], [-6.21, -1.73, 13.53], [-6.21, -4.45, 15.84], [-6.21, -1.66, 16.38], [-6.21, -0.68, 17.53], [-4.14, -2.48, 18.09], [-6.25, -0.63, 20.41], [-4.16, -2.48, 20.88], [-4.15, -1.43, 21.94], [-6.18, -3.11, 22.82], [-8.29, 1.63, 6.73], [-16.58, -4.75, 7.29], [-6.23, 0.84, 8.44], [-14.5, -5.56, 8.98], [-6.21, 0.91, 11.3], [-14.49, -5.5, 11.84], [-8.28, 0.08, 12.99], [-8.28, 2.88, 13.53], [-8.28, 0.15, 15.84], [-8.28, 2.95, 16.38], [-16.56, -5.28, 17.53], [-6.2, 2.14, 18.1], [-16.51, -5.22, 20.43], [-6.2, 2.17, 20.92], [-14.48, -6.06, 22.06], [-8.31, 1.34, 22.72], [-4.15, 1.63, 6.73], [-12.44, -4.75, 7.29], [-2.09, 0.84, 8.44], [-10.36, -5.56, 8.98], [-2.07, 0.91, 11.3], [-10.35, -5.5, 11.84], [-4.14, 0.08, 12.99], [-12.42, -6.33, 13.53], [-4.14, 0.15, 15.84], [-12.42, -6.26, 16.38], [-12.42, -5.28, 17.53], [-10.34, -7.06, 18.11], [-12.39, -5.21, 20.5], [-10.32, -7.04, 20.92], [-10.32, -6.09, 22.07], [-4.14, 1.31, 22.66], [-8.29, -7.58, 6.73], [-8.3, -4.75, 7.29], [-16.58, -3.76, 8.44], [-6.22, -5.56, 8.98], [-16.56, -3.7, 11.3], [-6.21, -5.5, 11.84], [-8.28, -9.13, 12.99], [-8.28, -6.33, 13.53], [-8.28, -9.06, 15.84], [-8.28, -6.26, 16.38], [-8.28, -5.28, 17.53], [-16.56, -2.46, 18.12], [-8.25, -5.22, 20.49], [-16.52, -2.46, 20.98], [-6.18, -6.09, 22.11], [-8.27, -7.85, 22.71], [-6.93, -5.08, 47.03], [-4.5, -4.27, 46.36], [-16.75, -3.92, 46.34], [-12.36, 1.28, 45.31], [-7.65, -6.69, 45.19], [-9.67, 2.65, 44.38], [-4.85, -5.06, 44.08], [-0.49, 0.07, 43.38], [-12.76, 0.39, 43.05], [-10.29, 1.29, 42.39], [-7.56, -6.45, 41.38], [-16.93, -4.27, 40.73], [-4.64, -4.57, 40.49], [-0.76, -0.53, 39.68], [-6.91, -5.01, 39.44], [-10.39, 1.1, 38.67], [-16.54, -3.39, 38.46], [-12.66, 0.66, 37.63], [-8.67, -8.86, 37.4], [-9.74, 2.53, 36.72], [-6.98, -5.14, 35.7], [-4.53, -4.25, 35.03], [-16.8, -3.95, 34.8], [-12.41, 1.21, 33.96], [-7.63, -6.58, 33.76], [-9.68, 2.67, 32.98], [-4.9, -5.13, 32.77], [-0.51, 0.04, 31.94], [-12.79, 0.33, 31.69], [-10.33, 1.22, 31.05], [-7.59, -6.46, 30.0], [-16.94, -4.3, 29.39], [-4.69, -4.62, 29.02], [-0.78, -0.58, 28.4], [-6.97, -5.09, 28.03], [-10.49, 0.82, 27.27], [-16.57, -3.44, 27.08], [-12.72, 0.53, 26.14], [-8.7, -8.99, 26.15], [-9.8, 2.48, 25.46], [-13.83, -2.01, 47.03], [-11.4, -1.2, 46.36], [-13.3, -5.45, 46.34], [-8.91, -0.25, 45.31], [-14.55, -3.62, 45.19], [-6.22, 1.12, 44.38], [-11.75, -1.99, 44.08], [-7.39, 3.14, 43.38], [-9.31, -1.14, 43.05], [-6.84, -0.24, 42.39], [-14.46, -3.38, 41.38], [-13.48, -5.8, 40.73], [-11.54, -1.5, 40.49], [-7.66, 2.54, 39.68], [-13.81, -1.94, 39.44], [-6.94, -0.44, 38.67], [-13.09, -4.93, 38.46], [-9.21, -0.88, 37.63], [-15.57, -5.79, 37.4], [-6.29, 1.0, 36.72], [-13.88, -2.07, 35.7], [-11.43, -1.18, 35.03], [-13.35, -5.48, 34.8], [-8.96, -0.32, 33.96], [-14.53, -3.51, 33.76], [-6.23, 1.13, 32.98], [-11.8, -2.06, 32.77], [-7.41, 3.11, 31.94], [-9.34, -1.2, 31.69], [-6.88, -0.31, 31.05], [-14.47, -3.4, 30.0], [-13.53, -5.85, 29.41], [-11.58, -1.54, 29.01], [-7.68, 2.51, 28.35], [-13.87, -2.01, 28.04], [-7.06, -0.63, 27.22], [-13.14, -5.01, 27.07], [-9.26, -0.96, 26.0], [-15.59, -5.9, 26.08], [-6.3, 0.96, 25.42], [-10.38, -3.55, 47.03], [-7.95, -2.73, 46.36], [-9.85, -6.99, 46.34], [-5.46, -1.79, 45.31], [-11.1, -5.16, 45.19], [-2.77, -0.41, 44.38], [-8.3, -3.52, 44.08], [-3.94, 1.61, 43.38], [-5.86, -2.68, 43.05], [-3.39, -1.78, 42.39], [-11.01, -4.91, 41.38], [-10.03, -7.34, 40.73], [-8.09, -3.04, 40.49], [-4.21, 1.01, 39.68], [-10.36, -3.48, 39.44], [-3.49, -1.97, 38.67], [-9.64, -6.46, 38.46], [-5.76, -2.41, 37.63], [-12.12, -7.33, 37.4], [-2.84, -0.54, 36.72], [-10.43, -3.6, 35.7], [-7.98, -2.71, 35.03], [-9.9, -7.02, 34.8], [-5.51, -1.85, 33.96], [-11.08, -5.04, 33.76], [-2.78, -0.4, 32.98], [-8.35, -3.6, 32.77], [-3.96, 1.57, 31.94], [-5.89, -2.74, 31.69], [-3.43, -1.84, 31.05], [-11.04, -4.92, 30.0], [-10.06, -7.37, 29.43], [-8.15, -3.07, 29.0], [-4.23, 0.95, 28.37], [-10.42, -3.56, 28.03], [-3.56, -2.15, 27.26], [-9.69, -6.53, 27.1], [-5.78, -2.5, 26.13], [-12.09, -7.33, 26.17], [-2.83, -0.59, 25.41]], "relaxed_positions_A": [[-14.5, -2.98, 6.73], [-14.51, -0.15, 7.29], [-12.44, -3.76, 8.44], [-12.43, -0.96, 8.98], [-12.42, -3.7, 11.3], [-12.42, -0.9, 11.84], [-14.49, -4.52, 12.99], [-14.49, -1.73, 13.53], [-14.49, -4.45, 15.84], [-14.49, -1.66, 16.38], [-14.49, -0.68, 17.53], [-12.42, -2.48, 18.1], [-14.46, -0.61, 20.44], [-12.41, -2.47, 21.04], [-12.42, -1.42, 22.1], [-14.49, -3.18, 22.81], [-10.36, -2.98, 6.73], [-10.37, -0.15, 7.29], [-8.3, -3.76, 8.44], [-8.29, -0.96, 8.98], [-8.28, -3.7, 11.3], [-8.28, -0.9, 11.84], [-10.35, -4.52, 12.99], [-10.35, -1.73, 13.53], [-10.35, -4.45, 15.84], [-10.35, -1.66, 16.38], [-10.35, -0.68, 17.53], [-8.29, -2.48, 18.08], [-10.4, -0.61, 20.42], [-8.31, -2.48, 20.96], [-8.3, -1.41, 21.99], [-10.32, -3.14, 22.84], [-12.43, 1.63, 6.73], [-2.09, -0.15, 7.29], [-10.37, 0.84, 8.44], [-10.36, 3.65, 8.98], [-10.35, 0.91, 11.3], [-10.35, 3.7, 11.84], [-12.42, 0.08, 12.99], [-2.07, -1.73, 13.53], [-12.42, 0.15, 15.84], [-2.07, -1.66, 16.38], [-2.07, -0.68, 17.53], [-10.35, 2.12, 18.08], [-2.08, -0.61, 20.35], [-10.36, 2.18, 20.92], [-10.34, 3.25, 21.94], [-12.4, 1.52, 22.82], [-6.22, -2.98, 6.73], [-6.23, -0.15, 7.29], [-4.16, -3.76, 8.44], [-4.15, -0.96, 8.98], [-4.14, -3.7, 11.3], [-4.14, -0.9, 11.84], [-6.21, -4.52, 12.99], [-6.21, -1.73, 13.53], [-6.21, -4.45, 15.84], [-6.21, -1.66, 16.38], [-6.21, -0.68, 17.53], [-4.14, -2.49, 18.07], [-6.24, -0.62, 20.37], [-4.15, -2.47, 20.91], [-4.15, -1.4, 21.94], [-6.19, -3.14, 22.75], [-8.29, 1.63, 6.73], [-16.58, -4.75, 7.29], [-6.23, 0.84, 8.44], [-14.5, -5.56, 8.98], [-6.21, 0.91, 11.3], [-14.49, -5.5, 11.84], [-8.28, 0.08, 12.99], [-8.28, 2.88, 13.53], [-8.28, 0.15, 15.84], [-8.28, 2.95, 16.38], [-16.56, -5.28, 17.53], [-6.2, 2.13, 18.09], [-16.52, -5.2, 20.4], [-6.21, 2.18, 20.97], [-14.49, -6.02, 22.06], [-8.32, 1.32, 22.66], [-4.15, 1.63, 6.73], [-12.44, -4.75, 7.29], [-2.09, 0.84, 8.44], [-10.36, -5.56, 8.98], [-2.07, 0.91, 11.3], [-10.35, -5.5, 11.84], [-4.14, 0.08, 12.99], [-12.42, -6.33, 13.53], [-4.14, 0.15, 15.84], [-12.42, -6.26, 16.38], [-12.42, -5.28, 17.53], [-10.35, -7.07, 18.09], [-12.4, -5.19, 20.45], [-10.34, -7.02, 20.94], [-10.34, -6.04, 22.06], [-4.16, 1.31, 22.61], [-8.29, -7.58, 6.73], [-8.3, -4.75, 7.29], [-16.58, -3.76, 8.44], [-6.22, -5.56, 8.98], [-16.56, -3.7, 11.3], [-6.21, -5.5, 11.84], [-8.28, -9.13, 12.99], [-8.28, -6.33, 13.53], [-8.28, -9.06, 15.84], [-8.28, -6.26, 16.38], [-8.28, -5.28, 17.53], [-16.56, -2.47, 18.09], [-8.26, -5.19, 20.42], [-16.52, -2.44, 20.98], [-6.19, -6.01, 22.05], [-8.26, -7.81, 22.64], [-6.96, -5.13, 47.0], [-4.53, -4.32, 46.33], [-16.78, -3.97, 46.31], [-12.39, 1.23, 45.28], [-7.68, -6.74, 45.17], [-9.7, 2.6, 44.35], [-4.88, -5.11, 44.06], [-0.52, 0.02, 43.35], [-12.78, 0.34, 43.03], [-10.32, 1.24, 42.36], [-7.59, -6.5, 41.36], [-16.95, -4.32, 40.7], [-4.67, -4.62, 40.46], [-0.79, -0.58, 39.65], [-6.93, -5.06, 39.41], [-10.42, 1.05, 38.64], [-16.57, -3.45, 38.43], [-12.69, 0.6, 37.6], [-8.7, -8.92, 37.38], [-9.77, 2.48, 36.69], [-7.01, -5.19, 35.67], [-4.56, -4.3, 35.0], [-16.82, -4.0, 34.77], [-12.44, 1.16, 33.93], [-7.66, -6.63, 33.73], [-9.7, 2.61, 32.95], [-4.93, -5.18, 32.74], [-0.54, -0.01, 31.91], [-12.82, 0.28, 31.67], [-10.36, 1.17, 31.02], [-7.6, -6.45, 30.0], [-16.94, -4.3, 29.35], [-4.7, -4.64, 29.03], [-0.78, -0.58, 28.37], [-6.96, -5.09, 28.02], [-10.49, 0.82, 27.28], [-16.55, -3.41, 27.09], [-12.71, 0.52, 26.15], [-8.73, -9.05, 26.09], [-9.8, 2.44, 25.43], [-13.86, -2.06, 47.0], [-11.43, -1.25, 46.33], [-13.33, -5.51, 46.31], [-8.94, -0.31, 45.28], [-14.58, -3.68, 45.17], [-6.25, 1.07, 44.35], [-11.78, -2.04, 44.06], [-7.42, 3.09, 43.35], [-9.33, -1.2, 43.03], [-6.87, -0.3, 42.36], [-14.49, -3.43, 41.36], [-13.5, -5.86, 40.7], [-11.57, -1.56, 40.46], [-7.69, 2.49, 39.65], [-13.83, -2.0, 39.41], [-6.97, -0.49, 38.64], [-13.12, -4.98, 38.43], [-9.24, -0.93, 37.6], [-15.6, -5.85, 37.38], [-6.32, 0.94, 36.69], [-13.91, -2.12, 35.67], [-11.46, -1.23, 35.0], [-13.37, -5.54, 34.77], [-8.99, -0.37, 33.93], [-14.56, -3.56, 33.73], [-6.25, 1.08, 32.95], [-11.83, -2.12, 32.74], [-7.44, 3.06, 31.91], [-9.37, -1.26, 31.67], [-6.91, -0.36, 31.02], [-14.46, -3.41, 29.99], [-13.53, -5.86, 29.41], [-11.58, -1.55, 29.03], [-7.67, 2.52, 28.33], [-13.87, -2.01, 28.01], [-7.04, -0.61, 27.21], [-13.12, -5.0, 27.04], [-9.25, -0.98, 26.04], [-15.59, -5.92, 26.03], [-6.3, 0.98, 25.39], [-10.41, -3.6, 47.0], [-7.98, -2.78, 46.33], [-9.88, -7.04, 46.31], [-5.49, -1.84, 45.28], [-11.13, -5.21, 45.17], [-2.8, -0.47, 44.35], [-8.33, -3.57, 44.06], [-3.97, 1.55, 43.35], [-5.88, -2.73, 43.03], [-3.42, -1.83, 42.36], [-11.04, -4.96, 41.36], [-10.05, -7.39, 40.7], [-8.12, -3.09, 40.46], [-4.24, 0.95, 39.65], [-10.38, -3.53, 39.41], [-3.52, -2.02, 38.64], [-9.67, -6.52, 38.43], [-5.79, -2.47, 37.6], [-12.15, -7.38, 37.38], [-2.87, -0.59, 36.69], [-10.46, -3.65, 35.67], [-8.01, -2.76, 35.0], [-9.92, -7.07, 34.77], [-5.54, -1.91, 33.93], [-11.11, -5.09, 33.73], [-2.8, -0.45, 32.95], [-8.38, -3.65, 32.74], [-3.99, 1.52, 31.91], [-5.92, -2.79, 31.67], [-3.46, -1.9, 31.02], [-11.05, -4.94, 30.0], [-10.06, -7.36, 29.42], [-8.14, -3.07, 29.03], [-4.22, 0.97, 28.34], [-10.4, -3.54, 28.03], [-3.55, -2.14, 27.23], [-9.69, -6.51, 27.09], [-5.78, -2.49, 26.12], [-12.06, -7.26, 26.15], [-2.82, -0.61, 25.37]], "largest_force_eV_per_A": 0.04}, "notes_on_the_results": {"warnings": ["In r²SCAN's narrower gaps the two crystals' bands overlap, so charge that passes between them may make the offsets too small."]}, "run_times": ["structure search with the learned potential PET-MAD and D3 (232 atoms): 551 s on 16 vCPUs (AMD EPYC).", "r²SCAN+rVV10 potentials and edges of a bulk crystal in our DFT code, 2 runs (4 to 20 atoms): 5 to 6 s each on 16 vCPUs (AMD EPYC).", "HSE06 band edges of a bulk crystal in our DFT code, 2 runs (4 to 20 atoms): 6 to 18 s each on 16 vCPUs (AMD EPYC).", "r²SCAN+rVV10 relaxation of a slab in our DFT code, 3 runs (112 to 232 atoms): 113 to 2,591 s each on 16 vCPUs (Intel Xeon).", "r²SCAN+rVV10 single point of a slab in our DFT code, 3 runs (112 to 232 atoms): 102 to 950 s each on 16 vCPUs (Intel Xeon)."]}